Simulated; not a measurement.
{"material": "amorphous Si₈₈Al₁₂ oxynitride with 7% N", "family": "silicate, aluminate and oxynitride glasses", "design": {"Al": 12, "Mg": 0, "Sr": 0, "La": 0, "Y": 0, "Sc": 0, "Ta": 0, "Ti": 0, "nitrogen": 7}, "nominal_atomic_percent": {"Si": 30.61, "Al": 4.17, "O": 60.65, "N": 4.57}, "method": "One small cell of this glass, which a learned potential quenched from the melt. r²SCAN in the DFT code relaxed the atoms without spin, in a cell whose volume the potential had set, and HSE06 was run on the result. A gap lies between a cell's highest filled and lowest empty levels at Γ, so tail and defect states count. The formation energy is from the elements' crystals and O₂ and N₂ molecules, with no correction. The quench is many orders of magnitude faster than any real melt's, and the glass has no hydrogen or pores, so a deposited film may be denser or lighter. This composition may crystallise, unmix or lose nitrogen when it is really melted.", "check_against_measurements": "None of these values has been checked against measurements.", "atoms_in_the_cell": {"Al": 2, "N": 4, "O": 47, "Si": 25}, "shows_crystalline_order": false, "formation_energy_ev_per_atom": -2.741, "r2scan_gap_ev": 4.912, "hse06_gap_ev": 5.942, "relaxation": {"converged": true, "steps": 5, "energy_change_ev": -0.067, "largest_force_left_ev_per_angstrom": 0.052}, "structure_from_the_learned_potential": {"cubic_cell_side_angstrom": 10.433, "positions_angstrom": {"Al": [[7.61, 8.231, 5.913], [5.975, 4.439, 4.338]], "N": [[5.418, 0.063, 5.226], [5.569, 5.508, 10.223], [8.596, 8.5, 1.548], [5.826, 7.714, 5.768]], "O": [[10.242, 5.136, 3.773], [6.153, 7.952, 0.755], [10.334, 6.701, 0.366], [4.794, 5.573, 3.749], [1.683, 2.761, 9.756], [4.133, 8.209, 3.736], [5.604, 2.584, 0.331], [2.047, 3.769, 4.067], [2.36, 2.27, 1.888], [7.223, 4.228, 8.422], [6.742, 0.145, 0.565], [3.352, 8.99, 6.073], [9.217, 0.063, 3.337], [1.074, 4.498, 1.216], [6.311, 2.028, 7.019], [5.722, 2.736, 4.335], [7.361, 9.89, 7.028], [8.958, 4.666, 1.533], [8.894, 8.06, 7.086], [8.558, 8.183, 4.475], [2.257, 6.321, 3.398], [6.34, 6.608, 7.964], [5.127, 0.994, 2.461], [0.511, 2.529, 7.496], [1.607, 7.654, 7.435], [3.769, 6.202, 6.982], [3.912, 6.853, 1.511], [8.105, 6.403, 9.914], [4.741, 3.584, 8.503], [10.041, 4.303, 9.482], [2.646, 9.773, 8.561], [9.561, 0.305, 8.042], [4.232, 0.233, 0.071], [1.157, 10.355, 6.565], [3.397, 1.533, 4.257], [1.426, 5.688, 5.737], [6.836, 9.426, 2.954], [9.524, 1.366, 5.644], [8.789, 8.843, 9.512], [1.724, 4.931, 8.127], [9.125, 2.729, 3.36], [4.293, 8.081, 9.57], [5.124, 10.293, 8.073], [0.901, 1.388, 3.816], [7.581, 4.801, 3.833], [3.515, 4.137, 0.483], [5.802, 4.72, 6.25]], "Si": [[2.139, 3.378, 0.747], [4.12, 9.68, 9.208], [5.998, 0.421, 6.827], [6.992, 9.166, 1.347], [8.457, 9.081, 3.176], [2.132, 6.135, 7.1], [9.752, 1.403, 4.034], [10.156, 5.066, 0.5], [3.824, 6.707, 3.129], [1.365, 5.238, 4.203], [5.403, 1.052, 0.877], [8.993, 7.613, 0.144], [0.861, 3.639, 8.644], [8.712, 9.363, 7.99], [2.152, 9.18, 7.129], [4.883, 3.925, 10.125], [8.949, 4.35, 3.148], [6.905, 5.676, 9.166], [5.351, 6.379, 6.697], [4.686, 8.858, 5.135], [6.034, 3.551, 7.515], [5.0, 1.341, 4.057], [4.907, 7.058, 0.28], [0.039, 1.064, 6.935], [2.194, 2.266, 3.511]]}}, "structure_relaxed_by_dft": {"cubic_cell_side_angstrom": 10.433, "positions_angstrom": {"Al": [[7.625, 8.218, 5.903], [5.968, 4.439, 4.322]], "N": [[5.398, 0.057, 5.226], [5.571, 5.517, 10.217], [8.58, 8.496, 1.553], [5.827, 7.707, 5.761]], "O": [[10.239, 5.148, 3.777], [6.131, 7.97, 0.788], [10.329, 6.698, 0.371], [4.782, 5.574, 3.742], [1.7, 2.766, 9.751], [4.135, 8.208, 3.727], [5.585, 2.595, 0.343], [2.047, 3.768, 4.047], [2.399, 2.281, 1.88], [7.213, 4.224, 8.437], [6.731, 0.149, 0.568], [3.358, 8.968, 6.075], [9.201, 0.077, 3.346], [1.076, 4.491, 1.221], [6.305, 2.03, 7.025], [5.726, 2.729, 4.325], [7.374, 9.889, 7.006], [8.961, 4.663, 1.546], [8.9, 8.038, 7.087], [8.564, 8.182, 4.466], [2.249, 6.322, 3.385], [6.345, 6.605, 7.956], [5.127, 0.997, 2.455], [0.504, 2.522, 7.512], [1.606, 7.651, 7.431], [3.768, 6.203, 6.986], [3.894, 6.845, 1.506], [8.088, 6.414, 9.924], [4.738, 3.584, 8.509], [10.054, 4.299, 9.496], [2.651, 9.78, 8.551], [9.572, 0.283, 8.043], [4.223, 0.249, 0.06], [1.166, 10.347, 6.568], [3.395, 1.528, 4.257], [1.435, 5.677, 5.728], [6.846, 9.442, 2.957], [9.553, 1.357, 5.647], [8.784, 8.841, 9.513], [1.726, 4.931, 8.13], [9.129, 2.745, 3.394], [4.298, 8.085, 9.567], [5.137, 10.277, 8.075], [0.911, 1.378, 3.796], [7.577, 4.823, 3.834], [3.511, 4.168, 0.473], [5.801, 4.712, 6.247]], "Si": [[2.145, 3.384, 0.744], [4.113, 9.685, 9.212], [6.003, 0.412, 6.827], [6.986, 9.179, 1.358], [8.457, 9.089, 3.181], [2.123, 6.133, 7.093], [9.764, 1.41, 4.034], [10.158, 5.064, 0.517], [3.808, 6.707, 3.124], [1.366, 5.231, 4.185], [5.396, 1.057, 0.871], [9.0, 7.624, 0.155], [0.865, 3.634, 8.651], [8.724, 9.345, 7.987], [2.158, 9.174, 7.128], [4.876, 3.937, 10.128], [8.95, 4.356, 3.163], [6.909, 5.681, 9.163], [5.344, 6.382, 6.701], [4.679, 8.841, 5.128], [6.027, 3.55, 7.519], [4.991, 1.338, 4.047], [4.901, 7.065, 0.288], [0.047, 1.052, 6.943], [2.197, 2.263, 3.495]]}}, "run_times": ["a learned potential's quench at 7 K/ps in LAMMPS, 4 melts to a run, 4 runs (400 to 402 atoms): 4,399 to 4,582 s each on 4 vCPUs (AMD EPYC).", "a learned potential's quench of 6 small cells in LAMMPS (83 atoms): 245 s on 4 vCPUs (AMD EPYC).", "r²SCAN relaxation, 6 runs (78 to 83 atoms): 14 to 71 s each on 16 vCPUs (AMD EPYC, Intel Xeon).", "r²SCAN single point, 6 runs (78 to 83 atoms): 5 to 11 s each on 16 vCPUs (AMD EPYC, Intel Xeon).", "HSE06 single point, 6 runs (78 to 83 atoms): 13 to 32 s each on 16 vCPUs (AMD EPYC, Intel Xeon)."]}